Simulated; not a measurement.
{"material": "amorphous Si₄₂Mg₃₂Ta₂₆ oxide", "family": "silicate, aluminate and oxynitride glasses", "design": {"Al": 0, "Mg": 32, "Sr": 0, "La": 0, "Y": 0, "Sc": 0, "Ta": 26, "Ti": 0, "nitrogen": 0}, "nominal_atomic_percent": {"Si": 14.95, "Mg": 11.39, "Ta": 9.25, "O": 64.41}, "method": "One small cell of this glass, which a learned potential quenched from the melt. r²SCAN in the DFT code relaxed the atoms without spin, in a cell whose volume the potential had set, and HSE06 was run on the result. A gap lies between a cell's highest filled and lowest empty levels at Γ, so tail and defect states count. The formation energy is from the elements' crystals and O₂ and N₂ molecules, with no correction. The quench is many orders of magnitude faster than any real melt's, and the glass has no hydrogen or pores, so a deposited film may be denser or lighter. This composition may crystallise or unmix when it is really melted.", "check_against_measurements": "None of these values has been checked against measurements.", "atoms_in_the_cell": {"Mg": 9, "O": 53, "Si": 12, "Ta": 8}, "shows_crystalline_order": false, "formation_energy_ev_per_atom": -2.928, "r2scan_gap_ev": 3.826, "hse06_gap_ev": 4.976, "relaxation": {"converged": true, "steps": 11, "energy_change_ev": -0.266, "largest_force_left_ev_per_angstrom": 0.05}, "structure_from_the_learned_potential": {"cubic_cell_side_angstrom": 10.393, "positions_angstrom": {"Mg": [[6.351, 8.041, 8.537], [5.834, 7.497, 5.556], [0.341, 7.714, 8.394], [9.811, 1.482, 1.306], [8.928, 8.869, 0.635], [5.097, 5.56, 8.181], [7.035, 1.754, 1.554], [7.959, 3.415, 4.288], [7.558, 6.783, 3.301]], "O": [[10.32, 4.95, 1.457], [8.421, 0.01, 7.833], [1.488, 4.375, 3.497], [3.217, 10.024, 6.487], [10.321, 0.072, 2.711], [8.7, 4.182, 5.958], [1.206, 8.177, 4.219], [8.279, 0.229, 1.182], [9.655, 5.989, 8.518], [1.683, 7.89, 6.856], [6.758, 8.782, 6.688], [5.545, 2.671, 2.325], [4.154, 7.99, 1.332], [6.671, 1.377, 9.426], [2.094, 3.424, 1.118], [8.689, 9.85, 5.174], [0.072, 6.225, 5.64], [8.06, 4.905, 2.857], [6.082, 2.872, 4.9], [1.548, 0.715, 4.711], [8.507, 8.345, 2.565], [2.038, 9.967, 1.441], [8.6, 2.965, 1.065], [1.285, 1.435, 7.372], [8.033, 5.36, 0.232], [5.348, 4.257, 6.942], [3.842, 1.744, 4.336], [7.144, 2.194, 7.069], [5.222, 6.783, 9.694], [2.502, 7.483, 9.213], [2.387, 3.463, 5.819], [4.089, 4.306, 3.906], [4.526, 1.769, 6.98], [0.319, 8.932, 10.012], [1.391, 3.382, 9.04], [7.992, 7.819, 9.719], [3.568, 4.805, 9.688], [2.347, 5.98, 1.516], [2.627, 6.1, 5.133], [7.217, 6.024, 8.056], [7.548, 6.55, 5.25], [6.454, 10.247, 3.203], [9.312, 2.241, 8.631], [5.091, 0.043, 0.938], [2.761, 10.043, 9.281], [5.737, 7.672, 3.576], [8.37, 1.712, 3.406], [3.701, 2.188, 9.817], [3.539, 9.575, 3.594], [9.256, 8.053, 7.049], [4.538, 7.339, 7.103], [0.708, 1.115, 10.086], [5.034, 9.499, 8.6]], "Si": [[8.279, 9.271, 6.647], [0.546, 2.042, 8.665], [2.654, 4.543, 4.636], [8.743, 4.511, 1.434], [2.707, 3.46, 9.994], [5.734, 2.8, 6.538], [8.251, 6.266, 9.328], [1.483, 10.025, 10.311], [1.448, 4.694, 1.921], [7.901, 1.476, 8.279], [1.389, 7.109, 5.445], [4.864, 2.86, 3.738]], "Ta": [[1.618, 9.819, 3.383], [5.009, 9.127, 2.612], [8.776, 5.902, 6.503], [4.844, 0.678, 9.649], [3.352, 8.682, 7.733], [2.766, 1.537, 5.998], [3.537, 6.671, 0.137], [8.389, 10.192, 3.314]]}}, "structure_relaxed_by_dft": {"cubic_cell_side_angstrom": 10.393, "positions_angstrom": {"Mg": [[6.397, 8.045, 8.567], [5.852, 7.433, 5.589], [0.294, 7.764, 8.409], [9.738, 1.479, 1.447], [8.94, 8.893, 0.673], [5.102, 5.504, 8.203], [6.967, 1.765, 1.32], [8.02, 3.364, 4.27], [7.611, 6.747, 3.312]], "O": [[10.325, 4.9, 1.422], [8.321, 0.041, 7.804], [1.478, 4.438, 3.48], [3.265, 10.022, 6.503], [10.296, 10.268, 2.673], [8.698, 4.176, 5.948], [1.19, 8.131, 4.252], [8.218, 0.23, 1.21], [9.687, 6.012, 8.527], [1.718, 7.864, 6.894], [6.749, 8.716, 6.723], [5.561, 2.653, 2.29], [4.235, 7.992, 1.318], [6.643, 1.384, 9.466], [2.156, 3.456, 1.136], [8.569, 9.835, 5.152], [0.1, 6.169, 5.676], [8.083, 4.863, 2.85], [6.102, 2.842, 4.858], [1.534, 0.685, 4.674], [8.407, 8.354, 2.549], [2.089, 10.008, 1.471], [8.571, 2.962, 0.995], [1.32, 1.441, 7.411], [8.036, 5.399, 0.249], [5.304, 4.35, 6.809], [3.833, 1.748, 4.324], [7.087, 2.314, 7.139], [5.254, 6.751, 9.675], [2.546, 7.535, 9.254], [2.35, 3.433, 5.748], [4.086, 4.271, 3.87], [4.475, 1.868, 6.913], [0.357, 8.959, 10.038], [1.363, 3.394, 9.068], [8.035, 7.833, 9.721], [3.556, 4.824, 9.658], [2.324, 6.015, 1.457], [2.651, 6.081, 5.156], [7.258, 6.019, 8.047], [7.59, 6.55, 5.262], [6.377, 10.299, 3.278], [9.297, 2.237, 8.62], [5.094, 0.066, 0.965], [2.799, 10.106, 9.328], [5.741, 7.649, 3.605], [8.563, 1.702, 3.363], [3.723, 2.224, 9.799], [3.536, 9.472, 3.649], [9.29, 8.111, 7.046], [4.524, 7.342, 7.104], [0.69, 1.128, 10.129], [5.045, 9.485, 8.645]], "Si": [[8.252, 9.265, 6.643], [0.534, 2.039, 8.694], [2.661, 4.544, 4.603], [8.738, 4.494, 1.409], [2.704, 3.475, 9.991], [5.713, 2.875, 6.484], [8.284, 6.281, 9.324], [1.502, 10.065, 10.352], [1.458, 4.724, 1.896], [7.86, 1.506, 8.281], [1.403, 7.076, 5.491], [4.884, 2.833, 3.696]], "Ta": [[1.574, 9.763, 3.385], [5.014, 9.089, 2.673], [8.791, 5.874, 6.517], [4.788, 0.652, 9.683], [3.383, 8.681, 7.734], [2.763, 1.549, 5.963], [3.584, 6.688, 0.132], [8.292, 10.199, 3.297]]}}, "run_times": ["a learned potential's quench at 7 K/ps in LAMMPS, 4 melts to a run, 4 runs (396 to 400 atoms): 4,002 to 4,063 s each on 4 vCPUs (AMD EPYC).", "a learned potential's quench of 6 small cells in LAMMPS (82 atoms): 233 s on 4 vCPUs (AMD EPYC).", "r²SCAN relaxation, 6 runs (80 to 82 atoms): 35 to 216 s each on 16 vCPUs (AMD EPYC, Intel Xeon).", "r²SCAN single point, 6 runs (80 to 82 atoms): 6 to 12 s each on 16 vCPUs (AMD EPYC, Intel Xeon).", "HSE06 single point, 6 runs (80 to 82 atoms): 13 to 21 s each on 16 vCPUs (AMD EPYC)."]}